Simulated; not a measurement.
{"material": "P6/mmm AlB₂(10-11) on P2₁3 ZrOS(110)", "family": "metals on semiconductors and insulators", "design": {"substrate": "ZrOS", "film": "AlB2", "fit": 1}, "method": "One abrupt interface between two stoichiometric slabs in vacuum, at 0 K, with the film strained to the substrate. Indices are on the axes of each space group's standard setting. Each crystal was relaxed beforehand in r²SCAN+rVV10 in VASP. The learned potential PET-MAD ranked its faces and endings, and with D3 chose the arrangement, and but for magnetic metals and some other magnets set the film's thinning and inner displacements and each slab's far face, which DFT holds as they are. r²SCAN+rVV10 in our DFT code (PAW, 480 eV, dipole correction) relaxed up to 6 Å on each side of the interface, and the same atoms of each slab alone, for up to three pairs of endings. The values are those of the pair with the highest work of separation less the cost of its two cuts, which is the potential's less what the bare slabs gain in DFT. Band edges are those of the unstrained bulk crystals in HSE06, plus any spin–orbit shift from r²SCAN in VASP, lined up by the atoms' potentials in each slab's middle, and followed to the interface along any field there.", "check_against_measurements": {"summary": "The barriers were compared with published measurements on 249 pairs, whatever face was measured and with a pair's two barriers related by its measured gap, and were 0.45 eV off for electrons and 0.53 for holes (root mean square), with the largest misses on wide gaps. Their differences between two substrates under one metal beat predicting none, though for electrons only narrowly without the gaps of over 5 eV, but those between two metals on one substrate didn't: they were 0.44 eV off against 0.38, though 70% of those measured at 0.2 eV or more had the right sign. The works were compared with those of 62 pairs, mostly from liquid drops on ceramics or glass and then raised by 28% (the median by which the solid metals' calculated surface energies exceed their liquids' measured surface tensions), and were 0.76 J/m² too high on average, most of all on nitrides, SiC and diamond, and their differences were worse than predicting none (1.04 against 0.54 J/m²). The dipole is unchecked. Where two metals' barriers were calculated to differ by 0.65 eV or more, the measured difference was typically a third of that, so a ranking of metals is the calculation's, and may not hold in real contacts. The 25 electron barriers that were calculated at 0.6 eV or less, with 1.5 eV or more for holes, were 0.5 eV too low on average. About a fifth of the library was added after this comparison: most of its magnets, ordered alloys and semimetals, every crystal of over 24 atoms, and those with Pr, Nd or a noble gas. Eleven electron barriers with those metals, seven of them Cr's, were then 0.77 eV off, or 0.43 without Cr on BN, which was 2.2 eV too low. Three more were stopped unfinished.", "properties": {"electron barrier": {"bar": "missed, with an error in a change of substrate of 0.63 eV, against a bar of 0.40 and 1.31 for predicting no change", "least_change_taken_as_resolved": "0.65 eV"}, "hole barrier": {"bar": "missed, with an error in a change of substrate of 0.80 eV, against a bar of 0.40 and 1.71 for predicting no change", "least_change_taken_as_resolved": "0.8 eV"}}, "failed": {"a barrier's change between two metals on one substrate": "an error of 0.44 eV, against a bar of 0.40 and 0.38 for predicting no change", "work of separation": "an error in a change of 1.04 J/m², against a bar of 0.45 and 0.54 for predicting no change"}}, "known_limit": "Against measurements of liquid metals on crystals with a gap, this method's works of separation did worse than predicting no change. They are those of ideal, clean faces, and can be many times the measured ones, above all on diamond, SiC and nitrides.", "warnings": ["Nothing tests how far the two crystals would react in time, or whether this interface could be grown. Other faces, endings or oxygen contents can give very different values."], "substrate": {"formula": "ZrOS", "space_group": "P2_13", "lattice_lengths_A": [5.708, 5.708, 5.708], "face": "(110)", "cells_in_the_ending": 1, "outer_planes_before_relaxing": "S, ZrOS at 0.7 Å, ZrO at 1.3 Å, ZrO at 2.0 Å", "on_the_relaxed_bare_face": "each element's outermost atom lies at a depth of 0.0 Å for S, 0.8 Å for O and 1.0 Å for Zr", "hse06_gap_eV": 3.48, "r2scan_rvv10_gap_without_spin_orbit_coupling_eV": 2.82, "spin_orbit_coupling_included": true, "bare_ionisation_energy_eV": 7.02, "bare_electron_affinity_eV": 3.53}, "film": {"formula": "AlB2", "space_group": "P6/mmm", "lattice_lengths_A": [2.988, 2.988, 3.265], "face": "(10-11)", "cells_in_the_ending": 1, "outer_planes_before_relaxing": "B, Al at 0.3 Å, B at 0.7 Å, B at 2.0 Å", "on_the_relaxed_bare_face": "each element's outermost atom lies at a depth of 0.0 Å for Al and 0.1 Å for B", "note": "The lattice lengths are the unstrained crystal's, and the bare levels the strained film's.", "bare_work_function_eV": 4.12}, "fit": "4 cells of AlB₂(10-11) on 1 of ZrOS(110), with [1-210] along [001], in 46.1 Å² and 132 atoms; the film is strained by −3.1% and −4.5% in the plane and +3.2% along its normal", "values": {"electron_barrier_eV": 0.77, "hole_barrier_eV": 2.71, "work_of_separation_J_per_m2": 1.33, "shortest_distance_across_A": 1.83, "interface_dipole_eV": -0.18}, "standard_errors": {}, "definitions": {"electron_barrier_eV": "The substrate's conduction edge less the Fermi level.", "hole_barrier_eV": "The Fermi level less the substrate's valence edge.", "work_of_separation_J_per_m2": "The energy to part the interface into two relaxed slabs, with the film still strained.", "shortest_distance_across_A": "The shortest distance between an atom of the substrate and one of the film.", "interface_dipole_eV": "How far joining raises the film's levels against the substrate's, from where a common vacuum level puts them."}, "search": ["the learned potential PET-MAD, with D3's dispersion, relaxed 32 placings, and has a work of separation of 1.84 J/m² for this one", "ZrOS ends, before relaxing and in one cell of its face, in S, ZrOS at 0.7 Å, ZrO at 1.3 Å, ZrO at 2.0 Å", "AlB₂ ends, before relaxing and in one cell of its face, in B, Al at 0.3 Å, B at 0.7 Å, B at 2.0 Å"], "other_endings": [], "bonding": "shortest distance across 1.83 Å (Al–O, the film's atom first); contacts within 1.17 times their covalent radii and 0.7 Å of both atoms' shortest: Al–O 2.2 per nm² at 1.83 Å, Al–S 4.3 per nm² at 2.28–2.42 Å, B–Zr 4.3 per nm² at 2.63–2.97 Å, Al–Zr 2.2 per nm² at 3.22 Å", "structure": {"cell_A": [[5.708, 0.0, 0.0], [0.0, 8.072, 0.0], [0.0, 0.0, 46.08]], "symbols": "S Zr O S Zr O O Zr Zr O S S S Zr O S Zr O O Zr Zr O S S S Zr O S Zr O O Zr Zr O S S S Zr O S Zr O O Zr Zr O S S S Zr O S Zr O O Zr Zr O S S B Al B B Al B B Al B B Al B B Al B B Al B B Al B B Al B B Al B B Al B B Al B B Al B B Al B B Al B B Al B B Al B B Al B B Al B B Al B B Al B B Al B B Al B B Al B B Al B", "substrate_atoms": 60, "positions_from_the_learned_potential_A": [[5.12, 6.31, 6.9], [4.73, 0.52, 7.92], [2.35, 5.16, 7.67], [0.27, 2.59, 7.4], [3.85, 4.04, 8.23], [3.21, 1.99, 8.21], [0.64, 8.05, 8.94], [1.07, 5.97, 8.95], [1.82, 1.51, 9.65], [5.17, 4.8, 9.61], [3.31, 7.42, 9.7], [2.39, 4.02, 10.34], [5.21, 2.03, 10.95], [4.7, 4.63, 11.66], [2.31, 1.27, 11.66], [0.48, 6.72, 11.66], [3.88, 0.0, 12.23], [3.39, 6.05, 12.43], [0.54, 4.04, 12.92], [1.02, 2.02, 13.11], [1.83, 5.48, 13.68], [5.17, 0.76, 13.68], [3.33, 3.37, 13.68], [2.38, 0.0, 14.35], [5.24, 6.05, 15.03], [4.69, 0.57, 15.7], [2.31, 5.29, 15.7], [0.47, 2.69, 15.7], [3.88, 4.04, 16.27], [3.39, 2.02, 16.46], [0.54, 0.0, 16.95], [1.02, 6.05, 17.14], [1.83, 1.45, 17.72], [5.17, 4.8, 17.72], [3.33, 7.4, 17.72], [2.38, 4.04, 18.38], [5.24, 2.02, 19.07], [4.69, 4.61, 19.73], [2.31, 1.25, 19.73], [0.47, 6.72, 19.73], [3.88, 0.0, 20.31], [3.39, 6.05, 20.5], [0.54, 4.04, 20.99], [1.02, 2.02, 21.14], [1.82, 5.5, 21.71], [5.17, 0.75, 21.75], [3.32, 3.36, 21.75], [2.37, 0.01, 22.47], [5.23, 6.06, 23.11], [4.69, 0.54, 23.74], [2.3, 5.32, 23.76], [0.48, 2.66, 23.74], [3.87, 4.04, 24.24], [3.49, 2.01, 24.57], [0.42, 8.07, 25.2], [0.98, 6.04, 25.23], [1.83, 1.45, 25.65], [5.1, 4.75, 25.77], [3.26, 7.43, 25.83], [2.21, 3.95, 26.23], [0.75, 6.3, 39.17], [5.03, 7.94, 39.18], [5.04, 5.72, 38.58], [5.04, 4.66, 37.19], [0.76, 6.41, 36.89], [5.04, 0.1, 36.5], [5.04, 7.12, 35.14], [5.04, 4.83, 34.79], [0.76, 6.59, 34.43], [0.76, 5.56, 33.06], [5.04, 7.32, 32.71], [5.04, 5.02, 32.35], [0.77, 8.03, 31.02], [0.74, 5.72, 30.55], [5.04, 7.51, 30.36], [5.04, 6.5, 28.97], [0.7, 0.14, 28.47], [0.77, 6.03, 28.22], [2.18, 2.26, 39.17], [0.75, 3.91, 39.18], [0.76, 1.68, 38.58], [0.76, 0.63, 37.19], [2.18, 2.37, 36.89], [0.76, 4.14, 36.5], [0.76, 3.08, 35.14], [0.76, 0.8, 34.79], [2.18, 2.56, 34.43], [2.18, 1.52, 33.06], [0.75, 3.27, 32.68], [0.76, 1.0, 32.36], [2.17, 3.95, 31.0], [2.18, 1.66, 30.54], [0.75, 3.45, 30.27], [0.73, 2.42, 28.85], [2.21, 4.19, 28.48], [2.16, 1.73, 28.27], [3.61, 6.3, 39.17], [2.18, 7.94, 39.18], [2.18, 5.72, 38.58], [2.18, 4.66, 37.19], [3.61, 6.41, 36.89], [2.18, 0.1, 36.5], [2.18, 7.12, 35.14], [2.18, 4.83, 34.79], [3.61, 6.59, 34.43], [3.61, 5.56, 33.06], [2.18, 7.31, 32.71], [2.18, 5.02, 32.35], [3.61, 8.01, 31.03], [3.64, 5.73, 30.64], [2.19, 7.46, 30.36], [2.2, 6.45, 28.96], [3.62, 0.06, 28.05], [3.64, 5.85, 28.47], [5.04, 2.26, 39.17], [3.61, 3.91, 39.18], [3.61, 1.68, 38.58], [3.61, 0.63, 37.19], [5.04, 2.37, 36.89], [3.61, 4.14, 36.5], [3.61, 3.08, 35.14], [3.61, 0.8, 34.79], [5.04, 2.56, 34.43], [5.04, 1.52, 33.06], [3.61, 3.27, 32.69], [3.61, 1.0, 32.37], [5.03, 3.96, 30.98], [5.02, 1.7, 30.54], [3.6, 3.43, 30.28], [3.59, 2.36, 28.88], [5.05, 4.62, 27.53], [5.01, 1.76, 28.28]], "relaxed_positions_A": [[5.12, 6.31, 6.9], [4.73, 0.52, 7.92], [2.35, 5.16, 7.67], [0.27, 2.59, 7.4], [3.85, 4.04, 8.23], [3.21, 1.99, 8.21], [0.64, 8.05, 8.94], [1.07, 5.97, 8.95], [1.82, 1.51, 9.65], [5.17, 4.8, 9.61], [3.31, 7.42, 9.7], [2.39, 4.02, 10.34], [5.21, 2.03, 10.95], [4.7, 4.63, 11.66], [2.31, 1.27, 11.66], [0.48, 6.72, 11.66], [3.88, 0.0, 12.23], [3.39, 6.05, 12.43], [0.54, 4.04, 12.92], [1.02, 2.02, 13.11], [1.83, 5.48, 13.68], [5.17, 0.76, 13.68], [3.33, 3.37, 13.68], [2.38, 0.0, 14.35], [5.24, 6.05, 15.03], [4.69, 0.57, 15.7], [2.31, 5.29, 15.7], [0.47, 2.69, 15.7], [3.88, 4.04, 16.27], [3.39, 2.02, 16.46], [0.54, 0.0, 16.95], [1.02, 6.05, 17.14], [1.83, 1.45, 17.72], [5.17, 4.8, 17.72], [3.33, 7.4, 17.72], [2.38, 4.04, 18.38], [5.24, 2.02, 19.07], [4.69, 4.61, 19.73], [2.31, 1.25, 19.73], [0.47, 6.72, 19.73], [3.88, 0.0, 20.31], [3.39, 6.05, 20.5], [0.54, 4.04, 20.99], [1.01, 2.01, 21.17], [1.83, 5.48, 21.76], [5.16, 0.74, 21.74], [3.32, 3.36, 21.74], [2.37, 0.0, 22.43], [5.22, 6.04, 23.12], [4.69, 0.53, 23.77], [2.29, 5.31, 23.76], [0.48, 2.63, 23.75], [3.88, 4.02, 24.3], [3.46, 1.97, 24.56], [0.44, 8.05, 25.15], [0.97, 6.01, 25.27], [1.84, 1.41, 25.72], [5.11, 4.72, 25.79], [3.28, 7.39, 25.83], [2.22, 3.92, 26.2], [0.83, 6.37, 39.22], [5.11, 8.02, 39.23], [5.12, 5.79, 38.63], [5.12, 4.74, 37.25], [0.84, 6.48, 36.94], [5.12, 0.17, 36.55], [5.12, 7.19, 35.19], [5.12, 4.91, 34.84], [0.84, 6.66, 34.49], [0.84, 5.63, 33.11], [5.12, 7.39, 32.73], [5.12, 5.1, 32.4], [0.84, 8.09, 31.06], [0.82, 5.78, 30.54], [5.12, 7.6, 30.36], [5.11, 6.53, 28.98], [0.78, 0.19, 28.5], [0.83, 6.01, 28.23], [2.26, 2.33, 39.22], [0.83, 3.98, 39.23], [0.84, 1.75, 38.63], [0.84, 0.7, 37.25], [2.26, 2.45, 36.94], [0.84, 4.21, 36.55], [0.84, 3.15, 35.19], [0.84, 0.87, 34.84], [2.26, 2.63, 34.49], [2.26, 1.59, 33.11], [0.83, 3.34, 32.72], [0.84, 1.08, 32.41], [2.27, 4.02, 31.05], [2.27, 1.73, 30.58], [0.85, 3.51, 30.32], [0.85, 2.46, 28.89], [2.31, 4.26, 28.46], [2.26, 1.8, 28.29], [3.69, 6.37, 39.22], [2.26, 8.02, 39.23], [2.26, 5.79, 38.63], [2.26, 4.74, 37.25], [3.69, 6.48, 36.94], [2.26, 0.17, 36.55], [2.26, 7.19, 35.19], [2.26, 4.91, 34.84], [3.69, 6.66, 34.49], [3.69, 5.63, 33.11], [2.26, 7.38, 32.74], [2.26, 5.1, 32.41], [3.69, 8.09, 31.06], [3.71, 5.8, 30.63], [2.26, 7.54, 30.38], [2.27, 6.5, 28.96], [3.75, 0.16, 28.04], [3.71, 5.92, 28.44], [5.12, 2.33, 39.22], [3.69, 3.98, 39.23], [3.69, 1.75, 38.63], [3.69, 0.7, 37.25], [5.12, 2.45, 36.94], [3.69, 4.21, 36.55], [3.69, 3.15, 35.19], [3.69, 0.87, 34.84], [5.12, 2.63, 34.49], [5.12, 1.59, 33.11], [3.7, 3.33, 32.73], [3.69, 1.06, 32.44], [5.12, 4.04, 31.02], [5.11, 1.79, 30.52], [3.68, 3.5, 30.32], [3.69, 2.42, 28.89], [5.08, 4.49, 27.61], [5.13, 1.93, 28.22]], "largest_force_eV_per_A": 0.04}, "run_times": ["structure search with the learned potential PET-MAD and D3 (132 atoms): 256 s on 16 vCPUs (AMD EPYC).", "r²SCAN+rVV10 potentials and edges of a bulk crystal in our DFT code (12 atoms): 5 s on 16 vCPUs (AMD EPYC).", "HSE06 band edges of a bulk crystal in our DFT code (12 atoms): 12 s on 16 vCPUs (AMD EPYC).", "r²SCAN+rVV10 relaxation of a slab in our DFT code, 3 runs (60 to 132 atoms): 42 to 430 s each on 16 vCPUs (AMD EPYC, Intel Xeon).", "r²SCAN+rVV10 single point of a slab in our DFT code, 3 runs (60 to 132 atoms): 59 to 239 s each on 16 vCPUs (Intel Xeon)."]}